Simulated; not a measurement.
{"reaction": "Ru(acac)2(CO) + CH3OH → RuH(CH3O)(acac)2(CO)", "what": "Oxidative addition in the gas: the metal inserts into the O–H bond of CH3OH.", "abbreviations": {"acac": "acetylacetonate, C5H7O2"}, "about": "One reaction of two uncharged molecules in the gas. The first is a precursor for atomic layer or chemical vapour deposition, a fragment of one or the product of its earlier exchanges, and the other a co-reactant, etchant, by-product or radical that it may meet. Such reactions run where doses overlap, and are only analogues of those on a surface. The reaction was listed by rule, so the same pair may react faster in another way, and its molecules may never have been made. Each is taken as a monomer, though some, such as BH3 and many of Al's, dimerise. Formulas show which atoms are joined, and no multiple bonds.", "method": {"program": "PySCF 2.15.1, in Gaussian basis sets with density fitting. Elements beyond Kr have scalar-relativistic core potentials, and lighter ones no relativity.", "search": "The learned potential OrbMol-v2 searched each molecule's shapes, conformers and spins. It sought the path from random guesses with the bonds half made, and by drawing the free molecules together, and followed each saddle down on both sides. Isomers of one complex are taken to interconvert freely.", "structures": "The lowest few forms of each molecule and the lowest path's saddles were relaxed in ωB97X-D3(BJ), in def2-TZVP with def2-SVP on C and H. So were that path's intermediates, and the reactants' complex and the deepest one where the potential binds them by over 34 kJ/mol, in one whole spin. That functional also gave the harmonic vibrations (by finite differences), the dipoles, the Mayer bond orders and the Hirshfeld charges, whose free atoms are spherical, spin-restricted Hartree–Fock ones.", "energies": "Single points on those structures in def2-TZVPD, with no counterpoise correction. ωB97M-V is the main method, and each molecule has the spin that is lowest in it. Open shells are unrestricted, and so is a singlet saddle, pair's complex or molecule with a partly filled d shell, where ωB97X-D3(BJ) finds that lower. Those states were tested for stability only in that functional, from which the others start. The d⁰ molecules of Cr, Ru and Os were tested too, unless a doubt says otherwise, but are taken as open shells only where all four functionals prefer that by 8 kJ/mol or more, since exact exchange favours it. Other singlet molecules are restricted and untested. r²SCAN has no exact exchange, and usually puts barriers too low. Spin–orbit coupling is left out, but for the levels of free O, OH and halogen atoms, which are from separate first-order PBE0 runs in our DFT code.", "thermal_terms": "Ideal gases at 1 bar, of rigid rotors with unscaled harmonic vibrations, each in one conformer. The entropy of modes under about 100 cm⁻¹ is damped by Grimme's formula. All the methods share these terms."}, "known_errors": ["Against measurements on small molecules, ωB97M-V missed three of our five marks. Its reaction enthalpies are off by 7 kJ/mol on average (8%) in 27 cases with no transition metal, which passed, and by 20 (24%) in 14 with one, which missed. Its 16 rates of abstraction are off threefold on average, which passed. Its 12 other rates are off twentyfold, and their changes between like cases by 106%, which missed. The worst are its only two of transition metals: Ti(NMe2)4 with NH3 is ten million times too slow, for no known reason, and Fe(CO)4 with H2, which changes spin, 20,000 times too fast. Its 20 activation energies are off by 7 kJ/mol (42%), which missed. In that order CCSD(T), which lacks that Ti case, is off by 6%, 16%, elevenfold, eightfold and 21%. Four more cases have no calculated rate. Nearly all the rates are of silanes and germanes, and none is of Mo, W, Ru, Rh or Ir, nor of an exchange between centres, a silylation, an addition to an oxo or a transfer of O.", "In 47 random cases with a rate, most of them small, a separate search from other random starts gave one over ten times higher in 1 (2%), by 300,000 times, and over ten times lower in 2.", "DFT refines only the potential's lowest saddle for a stage, unless that fails. "], "molecules": {"Ru(acac)2(CO)": {"spin": "singlet", "charges_e": ["Ru +0.49"], "dipole_D": 1.75, "symmetry_number": 2}, "CH3OH": {"spin": "singlet", "reacting_bonds": ["O–H 0.96 Å, order 0.98"], "charges_e": ["O -0.26"], "dipole_D": 1.78, "symmetry_number": 1}, "RuH(CH3O)(acac)2(CO)": {"spin": "singlet", "reacting_bonds": ["Ru–O 1.92 Å, order 0.83", "Ru–H 1.64 Å, order 0.56"], "charges_e": ["Ru +0.56"], "dipole_D": 0.89, "symmetry_number": 1}}, "the_parted_bond_in_the_product": "O–H 3.45 Å, order 0.04", "reaction_enthalpy_at_298_K_kJ_mol": {"ωB97M-V": 103.0, "PW6B95-D3(BJ)": 102.9, "PBE0-D3(BJ)": 94.1, "r²SCAN-D4": 48.1, "range": "54.9 kJ/mol, 63% of their mean size", "signs": "agree"}, "of_which_zero_point_kJ_mol": -0.9, "reaction_entropy_at_298_K_J_mol_K": -175.4, "ωB97M-V_reaction_free_energy_at_1_bar_kJ_mol": {"100 °C": 168.7, "200 °C": 186.6, "300 °C": 204.2, "400 °C": 221.7}, "paths": [{"whole_spin": "singlet", "tries": 376, "path": "None was found, which doesn't show that the reaction is slow.", "lowest_complexes_found": [{"what": "the reactants' complex", "enthalpy_over_the_free_reactants_at_298_K_kJ_mol": {"ωB97M-V": -89.7, "PW6B95-D3(BJ)": -74.2, "PBE0-D3(BJ)": -72.1, "r²SCAN-D4": -84.3, "range": "17.6 kJ/mol, 22% of their mean size", "signs": "agree"}, "entropy_at_298_K_J_mol_K": -151.5, "parting": ["O–H 0.97 Å, order 0.94"], "forming": ["Ru–O 2.21 Å, order 0.24", "Ru–H 2.64 Å, order 0.02"], "charge_on_the_first_reactants_atoms_e": -0.18}]}], "doubts": ["Some of these results are doubtful; see the notes after them."], "notes_on_the_results": {"doubts": ["In ωB97X-D3(BJ) RuH(CH3O)(acac)2(CO) has a singlet form at least 195 kJ/mol lower, in which a new O–H bond has formed and a ligand has left the Ru, so it may not last."]}, "run_times": ["search over shapes, conformers and spins, with the learned potential OrbMol-v2, 2 runs (31 to 37 atoms): 160 to 163 s each on 16 vCPUs (AMD EPYC, Intel Xeon).", "ωB97X-D3(BJ) relaxations and vibrations, and single points in four functionals, in PySCF (31 atoms): 7,491 s on 16 vCPUs (Intel Xeon).", "search over shapes, conformers and spins, with the learned potential OrbMol-v2 (6 atoms): 12 s on 4 vCPUs (AMD EPYC).", "ωB97X-D3(BJ) relaxations and vibrations, and single points in four functionals, in PySCF (6 atoms): 31 s on 4 vCPUs (AMD EPYC).", "ωB97X-D3(BJ) relaxations and vibrations, and single points in four functionals, in PySCF (37 atoms): 12,921 s on 32 vCPUs (AMD EPYC).", "search for a reaction's path, with the learned potential OrbMol-v2, 3 runs (37 atoms): 1,262 to 3,770 s each on 16 vCPUs (AMD EPYC, Intel Xeon).", "ωB97X-D3(BJ) relaxation of a complex, its vibrations, and single points in four functionals, in PySCF (37 atoms): 8,221 s on 32 vCPUs (AMD EPYC)."]}